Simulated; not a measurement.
{"material": "R-3m PdCoO₂(01-15) on I4/mmm SnF₄(001)", "family": "metals on semiconductors and insulators", "design": {"substrate": "SnF4", "film": "PdCoO2", "fit": 1}, "method": "One abrupt interface between two stoichiometric slabs in vacuum, at 0 K, with the film strained to the substrate. Indices are on the axes of each space group's standard setting. Each crystal was relaxed beforehand in r²SCAN+rVV10 in VASP. The learned potential PET-MAD ranked its faces and endings, and with D3 chose the arrangement, and but for magnetic metals and some other magnets set the film's thinning and inner displacements and each slab's far face, which DFT holds as they are. r²SCAN+rVV10 in our DFT code (PAW, 480 eV, dipole correction) relaxed up to 6 Å on each side of the interface, and the same atoms of each slab alone, for up to three pairs of endings. The values are those of the pair with the highest work of separation less the cost of its two cuts, which is the potential's less what the bare slabs gain in DFT. Band edges are those of the unstrained bulk crystals in HSE06, plus any spin–orbit shift from r²SCAN in VASP, lined up by the atoms' potentials in each slab's middle, and followed to the interface along any field there.", "check_against_measurements": {"summary": "The barriers were compared with published measurements on 249 pairs, whatever face was measured and with a pair's two barriers related by its measured gap, and were 0.45 eV off for electrons and 0.53 for holes (root mean square), with the largest misses on wide gaps. Their differences between two substrates under one metal beat predicting none, though for electrons only narrowly without the gaps of over 5 eV, but those between two metals on one substrate didn't: they were 0.44 eV off against 0.38, though 70% of those measured at 0.2 eV or more had the right sign. The works were compared with those of 62 pairs, mostly from liquid drops on ceramics or glass and then raised by 28% (the median by which the solid metals' calculated surface energies exceed their liquids' measured surface tensions), and were 0.76 J/m² too high on average, most of all on nitrides, SiC and diamond, and their differences were worse than predicting none (1.04 against 0.54 J/m²). The dipole is unchecked. Where two metals' barriers were calculated to differ by 0.65 eV or more, the measured difference was typically a third of that, so a ranking of metals is the calculation's, and may not hold in real contacts. The 25 electron barriers that were calculated at 0.6 eV or less, with 1.5 eV or more for holes, were 0.5 eV too low on average. About a fifth of the library was added after this comparison: most of its magnets, ordered alloys and semimetals, every crystal of over 24 atoms, and those with Pr, Nd or a noble gas. Eleven electron barriers with those metals, seven of them Cr's, were then 0.77 eV off, or 0.43 without Cr on BN, which was 2.2 eV too low. Three more were stopped unfinished.", "properties": {"electron barrier": {"bar": "missed, with an error in a change of substrate of 0.63 eV, against a bar of 0.40 and 1.31 for predicting no change", "least_change_taken_as_resolved": "0.65 eV"}, "hole barrier": {"bar": "missed, with an error in a change of substrate of 0.80 eV, against a bar of 0.40 and 1.71 for predicting no change", "least_change_taken_as_resolved": "0.8 eV"}}, "failed": {"a barrier's change between two metals on one substrate": "an error of 0.44 eV, against a bar of 0.40 and 0.38 for predicting no change", "work of separation": "an error in a change of 1.04 J/m², against a bar of 0.45 and 0.54 for predicting no change"}}, "known_limit": "Against measurements of liquid metals on crystals with a gap, this method's works of separation did worse than predicting no change. They are those of ideal, clean faces, and can be many times the measured ones, above all on diamond, SiC and nitrides. Our DFT code often warns that a k-mesh, which is shifted off Γ, lacks the crystal's symmetry. For 107 bulk crystals with that warning, the HSE06 gaps were within 0.1 eV of VASP's. Its effect on the slabs is untested.", "warnings": ["Nothing tests how far the two crystals would react in time, or whether this interface could be grown. Other faces, endings or oxygen contents can give very different values."], "caution": "Some of these results are doubtful; see the notes after them.", "substrate": {"formula": "SnF4", "space_group": "I4/mmm", "lattice_lengths_A": [4.065, 4.065, 7.606], "face": "(001)", "cells_in_the_ending": 1, "outer_planes_before_relaxing": "F, SnF₂ at 1.9 Å", "on_the_relaxed_bare_face": "each element's outermost atom lies at a depth of 0.0 Å for F and 1.9 Å for Sn", "hse06_gap_eV": 5.54, "r2scan_rvv10_gap_without_spin_orbit_coupling_eV": 4.07, "spin_orbit_coupling_included": true, "bare_ionisation_energy_eV": 12.5, "bare_electron_affinity_eV": 6.96}, "film": {"formula": "PdCoO2", "space_group": "R-3m", "lattice_lengths_A": [2.817, 2.817, 17.74], "face": "(01-15)", "cells_in_the_ending": 1, "outer_planes_before_relaxing": "Pd, CoO₂ at 1.0 Å, Pd at 2.0 Å, CoO₂ at 3.0 Å", "on_the_relaxed_bare_face": "each element's outermost atom lies at a depth of 0.0 Å for Pd, 0.7 Å for O and 0.9 Å for Co", "note": "The lattice lengths are the unstrained crystal's, and the bare levels the strained film's.", "bare_work_function_eV": 4.35}, "fit": "4 cells of PdCoO₂(01-15) on 5 of SnF₄(001), with [2-1-10] along [110], in 82.6 Å² and 221 atoms; the film is strained by +2.0% and +0.1% in the plane and −1.0% along its normal", "values": {"electron_barrier_eV": 0.2, "hole_barrier_eV": 5.34, "work_of_separation_J_per_m2": 0.76, "shortest_distance_across_A": 1.84, "interface_dipole_eV": -2.81}, "standard_errors": {"electron_barrier_eV": 0.2, "hole_barrier_eV": 0.2, "interface_dipole_eV": 0.2}, "definitions": {"electron_barrier_eV": "The substrate's conduction edge less the Fermi level.", "hole_barrier_eV": "The Fermi level less the substrate's valence edge.", "work_of_separation_J_per_m2": "The energy to part the interface into two relaxed slabs, with the film still strained.", "shortest_distance_across_A": "The shortest distance between an atom of the substrate and one of the film.", "interface_dipole_eV": "How far joining raises the film's levels against the substrate's, from where a common vacuum level puts them.", "standard_errors": "Rough allowances for tied endings, a field in a slab, charge in r²SCAN's bands or a semimetal's gap on the k-mesh. They aren't statistical, and leave out the method's own error."}, "search": ["the learned potential PET-MAD, with D3's dispersion, relaxed 32 placings of 2 pairs of endings, and has a work of separation of 0.71 J/m² for this one", "SnF₄ ends, before relaxing and in one cell of its face, in F, SnF₂ at 1.9 Å", "PdCoO₂ ends, before relaxing and in one cell of its face, in Pd, CoO₂ at 1.0 Å, Pd at 2.0 Å, CoO₂ at 3.0 Å"], "other_endings": ["in the same DFT with PdCoO₂ ending in CoO₂, Pd at 1.1 Å, CoO₂ at 2.1 Å, which ranks 0.48 J/m² behind: electron barrier 0.13 eV, hole barrier 5.42 eV, dipole −1.32 eV and work of separation 0.28 J/m², with a bare work function of 5.76 eV for PdCoO₂ and Co–F nearest across (its joined cell's furthest atom, of F, moved 0.74 Å; less sure, for charge in r²SCAN's own bands)"], "bonding": "shortest distance across 1.84 Å (Co–F, the film's atom first); contacts within 1.17 times their covalent radii and 0.7 Å of both atoms' shortest: Co–F 1.2 per nm² at 1.84 Å, Pd–F 3.6 per nm² at 2.07–2.24 Å", "structure": {"cell_A": [[4.065, 4.065, 0.0], [-12.194, 8.129, 0.0], [0.0, 0.0, 44.8]], "symbols": "F Sn F F F F Sn F F F F Sn F F F F Sn F F F F Sn F F F F Sn F F F F Sn F F F F Sn F F F F Sn F F F F Sn F F F F Sn F F F F Sn F F F F Sn F F F F Sn F F F F Sn F F F F Sn F F F F Sn F F F F Sn F F F F Sn F F F F Sn F F F F Sn F F F F Sn F F F F Sn F F F F Sn F F F F Sn F F F O Co O Pd O Co O Pd O Co O Pd O Co O Pd O Co O Pd O Co O Pd O Co O Pd O Co O Pd O Co O Pd O Co O Pd O Co O Pd O Co O Pd O Co O Pd O Co O Pd O Co O Pd O Co O Pd O Co O Pd O Co O Pd O Co O Pd O Co O Pd O Co O Pd O Co O Pd O Co O Pd O Co O Pd", "substrate_atoms": 125, "positions_from_the_learned_potential_A": [[-8.14, 8.13, 6.6], [-8.13, 8.13, 8.48], [-8.13, 10.16, 8.46], [-6.1, 8.13, 8.47], [-8.13, 8.13, 10.37], [-6.1, 10.16, 10.5], [-6.1, 10.16, 12.39], [-6.1, 8.13, 12.39], [-8.13, 10.16, 12.39], [-6.1, 10.16, 14.29], [-8.13, 8.13, 14.3], [-8.13, 8.13, 16.2], [-8.13, 10.16, 16.2], [-6.1, 8.13, 16.2], [-8.13, 8.13, 18.1], [-6.1, 10.16, 18.1], [-6.1, 10.16, 20.0], [-6.1, 8.13, 20.0], [-8.13, 10.16, 20.0], [-6.09, 10.16, 21.92], [-8.05, 8.07, 21.93], [-8.16, 8.18, 23.8], [-8.08, 10.2, 23.86], [-6.14, 8.18, 24.29], [-8.6, 8.49, 25.69], [-4.08, 4.07, 6.6], [-4.07, 4.06, 8.48], [-4.07, 6.09, 8.46], [-2.04, 4.06, 8.47], [-4.07, 4.07, 10.37], [-2.03, 6.1, 10.5], [-2.03, 6.1, 12.39], [-2.03, 4.06, 12.39], [-4.06, 6.1, 12.39], [-2.03, 6.1, 14.29], [-4.06, 4.06, 14.3], [-4.06, 4.06, 16.2], [-4.06, 6.1, 16.2], [-2.03, 4.06, 16.2], [-4.06, 4.06, 18.1], [-2.03, 6.1, 18.1], [-2.03, 6.1, 20.0], [-2.03, 4.06, 20.0], [-4.06, 6.1, 20.0], [-2.03, 6.1, 21.92], [-4.1, 4.1, 21.99], [-4.03, 4.07, 23.87], [-4.11, 6.1, 24.17], [-2.0, 4.12, 23.84], [-3.71, 3.96, 25.8], [-4.08, 8.13, 6.6], [-4.07, 8.13, 8.48], [-8.13, 6.09, 8.46], [-2.04, 8.13, 8.47], [-4.07, 8.13, 10.37], [-6.1, 6.1, 10.5], [-6.1, 6.1, 12.39], [-6.1, 4.06, 12.39], [-8.13, 6.1, 12.39], [-6.1, 6.1, 14.29], [-4.06, 8.13, 14.3], [-4.06, 8.13, 16.2], [-8.13, 6.1, 16.2], [-6.1, 4.06, 16.2], [-4.06, 8.13, 18.1], [-6.1, 6.1, 18.1], [-6.1, 6.1, 20.0], [-6.1, 4.06, 20.0], [-8.13, 6.1, 20.0], [-6.1, 6.1, 21.92], [-4.11, 8.16, 22.15], [-4.05, 8.16, 24.04], [-8.12, 6.17, 24.22], [-6.04, 4.05, 24.13], [-3.8, 8.16, 25.98], [4.05, 4.07, 6.6], [-8.13, 12.19, 8.48], [-0.0, 2.03, 8.46], [-10.17, 8.13, 8.47], [4.06, 4.07, 10.37], [2.03, 2.03, 10.5], [2.03, 2.03, 12.39], [-10.16, 8.13, 12.39], [0.0, 2.03, 12.39], [2.03, 2.03, 14.29], [0.0, 0.0, 14.3], [0.0, 0.0, 16.2], [0.0, 2.03, 16.2], [-10.16, 8.13, 16.2], [4.06, 4.06, 18.1], [2.03, 2.03, 18.1], [2.03, 2.03, 20.0], [-10.16, 8.13, 20.0], [0.0, 2.03, 20.0], [-10.15, 10.15, 21.92], [4.04, 4.06, 21.83], [-0.03, 0.02, 23.71], [-0.01, 2.04, 23.74], [-10.21, 8.1, 23.81], [3.86, 4.15, 25.62], [-0.01, 4.07, 6.6], [-0.0, 4.06, 8.48], [-0.0, 6.09, 8.46], [2.03, 4.06, 8.47], [-0.0, 4.07, 10.37], [-2.03, 2.03, 10.5], [-2.03, 2.03, 12.39], [2.03, 4.06, 12.39], [0.0, 6.1, 12.39], [-2.03, 2.03, 14.29], [0.0, 4.06, 14.3], [0.0, 4.06, 16.2], [0.0, 6.1, 16.2], [2.03, 4.06, 16.2], [-0.0, 4.06, 18.1], [-2.03, 2.03, 18.1], [-2.03, 2.03, 20.0], [2.03, 4.06, 20.0], [0.0, 6.1, 20.0], [-2.05, 2.05, 21.92], [-0.01, 4.11, 21.74], [0.0, 4.07, 23.61], [0.02, 6.08, 23.98], [2.0, 4.07, 23.77], [0.02, 3.87, 25.53], [1.17, 3.72, 38.2], [0.97, 1.89, 38.0], [-3.24, 6.1, 37.98], [0.06, 4.83, 37.05], [1.16, 1.7, 36.19], [-3.05, 5.91, 36.13], [-1.16, 6.05, 36.01], [-0.02, 2.88, 35.09], [-2.94, 5.8, 34.23], [-1.06, 5.95, 34.12], [-1.19, 4.06, 34.0], [1.98, 2.91, 33.12], [-0.94, 5.84, 32.24], [-1.08, 3.95, 32.12], [0.82, 4.09, 32.0], [-2.12, 7.0, 31.13], [-0.97, 3.85, 30.24], [0.94, 3.99, 30.11], [0.79, 2.1, 30.01], [-2.21, 5.03, 29.17], [1.1, 3.86, 28.23], [0.98, 1.95, 28.19], [-9.38, 10.27, 28.02], [-0.22, 5.2, 27.36], [-0.86, 1.69, 38.2], [3.01, 3.92, 38.0], [-5.27, 4.07, 37.98], [-1.97, 2.8, 37.05], [3.19, 3.73, 36.19], [-5.09, 3.88, 36.13], [-3.19, 4.02, 36.01], [2.02, 4.91, 35.09], [-4.97, 3.77, 34.23], [-3.09, 3.92, 34.12], [0.84, 6.09, 34.0], [-0.05, 0.88, 33.12], [-2.97, 3.8, 32.24], [0.96, 5.98, 32.12], [-1.22, 2.05, 32.0], [-4.15, 4.97, 31.14], [1.07, 5.88, 30.24], [-1.1, 1.96, 30.11], [2.83, 4.13, 29.99], [-4.23, 3.02, 29.18], [-0.96, 1.86, 28.22], [3.02, 3.99, 28.15], [-11.4, 8.25, 28.05], [-2.25, 3.03, 27.21], [-4.92, 7.78, 38.2], [-5.12, 5.95, 38.0], [-9.34, 10.17, 37.98], [-6.04, 8.9, 37.05], [-4.94, 5.77, 36.19], [-9.15, 9.98, 36.13], [-7.26, 10.12, 36.01], [-6.11, 6.94, 35.09], [-9.04, 9.86, 34.23], [-7.15, 10.01, 34.12], [-7.29, 8.12, 34.0], [-4.11, 6.97, 33.12], [-7.05, 9.9, 32.23], [-7.19, 8.0, 32.13], [-5.29, 8.14, 32.01], [-8.2, 11.08, 31.12], [-7.09, 7.89, 30.25], [-5.2, 8.02, 30.13], [-5.34, 6.13, 30.04], [-8.27, 9.12, 29.16], [-5.08, 7.87, 28.27], [-5.19, 5.94, 28.21], [-3.36, 6.14, 28.02], [-6.27, 9.21, 27.3], [-6.96, 5.75, 38.2], [-3.09, 7.98, 38.0], [-11.37, 8.13, 37.98], [-8.07, 6.87, 37.05], [-2.91, 7.8, 36.19], [-11.18, 7.95, 36.13], [-9.29, 8.09, 36.01], [-4.08, 8.98, 35.09], [-11.07, 7.83, 34.23], [-9.19, 7.98, 34.12], [-5.26, 10.15, 34.0], [-6.15, 4.94, 33.12], [-9.08, 7.87, 32.23], [-5.15, 10.03, 32.13], [-7.33, 6.11, 32.02], [-10.24, 9.05, 31.13], [-5.05, 9.92, 30.25], [-7.23, 5.98, 30.14], [-3.3, 8.15, 30.01], [-10.28, 7.1, 29.16], [-7.11, 5.83, 28.28], [-3.19, 7.99, 28.15], [-5.39, 4.12, 28.03], [-8.14, 7.1, 27.23]], "relaxed_positions_A": [[-8.14, 8.13, 6.6], [-8.13, 8.13, 8.48], [-8.13, 10.16, 8.46], [-6.1, 8.13, 8.47], [-8.13, 8.13, 10.37], [-6.1, 10.16, 10.5], [-6.1, 10.16, 12.39], [-6.1, 8.13, 12.39], [-8.13, 10.16, 12.39], [-6.1, 10.16, 14.29], [-8.13, 8.13, 14.3], [-8.13, 8.13, 16.2], [-8.13, 10.16, 16.2], [-6.1, 8.13, 16.2], [-8.13, 8.13, 18.1], [-6.1, 10.16, 18.1], [-6.1, 10.16, 20.0], [-6.1, 8.13, 20.0], [-8.13, 10.16, 20.0], [-6.06, 10.2, 21.89], [-8.16, 8.43, 22.27], [-8.48, 8.39, 24.13], [-9.17, 10.34, 24.15], [-6.97, 9.41, 24.93], [-9.22, 8.31, 25.96], [-4.08, 4.07, 6.6], [-4.07, 4.06, 8.48], [-4.07, 6.09, 8.46], [-2.04, 4.06, 8.47], [-4.07, 4.07, 10.37], [-2.03, 6.1, 10.5], [-2.03, 6.1, 12.39], [-2.03, 4.06, 12.39], [-4.06, 6.1, 12.39], [-2.03, 6.1, 14.29], [-4.06, 4.06, 14.3], [-4.06, 4.06, 16.2], [-4.06, 6.1, 16.2], [-2.03, 4.06, 16.2], [-4.06, 4.06, 18.1], [-2.03, 6.1, 18.1], [-2.03, 6.1, 20.0], [-2.03, 4.06, 20.0], [-4.06, 6.1, 20.0], [-2.0, 6.0, 21.89], [-4.06, 3.96, 21.96], [-4.17, 4.01, 23.85], [-3.94, 5.92, 24.15], [-2.1, 3.82, 23.79], [-3.74, 3.73, 25.75], [-4.08, 8.13, 6.6], [-4.07, 8.13, 8.48], [-8.13, 6.09, 8.46], [-2.04, 8.13, 8.47], [-4.07, 8.13, 10.37], [-6.1, 6.1, 10.5], [-6.1, 6.1, 12.39], [-6.1, 4.06, 12.39], [-8.13, 6.1, 12.39], [-6.1, 6.1, 14.29], [-4.06, 8.13, 14.3], [-4.06, 8.13, 16.2], [-8.13, 6.1, 16.2], [-6.1, 4.06, 16.2], [-4.06, 8.13, 18.1], [-6.1, 6.1, 18.1], [-6.1, 6.1, 20.0], [-6.1, 4.06, 20.0], [-8.13, 6.1, 20.0], [-6.08, 6.15, 21.89], [-3.99, 8.15, 22.05], [-4.25, 8.19, 24.02], [-7.76, 6.6, 24.36], [-6.11, 4.05, 23.89], [-3.02, 8.21, 26.17], [4.05, 4.07, 6.6], [-8.13, 12.19, 8.48], [-0.0, 2.03, 8.46], [-10.17, 8.13, 8.47], [4.06, 4.07, 10.37], [2.03, 2.03, 10.5], [2.03, 2.03, 12.39], [-10.16, 8.13, 12.39], [0.0, 2.03, 12.39], [2.03, 2.03, 14.29], [0.0, 0.0, 14.3], [0.0, 0.0, 16.2], [0.0, 2.03, 16.2], [-10.16, 8.13, 16.2], [4.06, 4.06, 18.1], [2.03, 2.03, 18.1], [2.03, 2.03, 20.0], [-10.16, 8.13, 20.0], [0.0, 2.03, 20.0], [-10.29, 10.14, 21.88], [3.88, 3.89, 21.98], [-0.27, -0.01, 23.86], [0.06, 1.98, 23.71], [-10.48, 7.88, 23.87], [3.6, 4.29, 25.78], [-0.01, 4.07, 6.6], [-0.0, 4.06, 8.48], [-0.0, 6.09, 8.46], [2.03, 4.06, 8.47], [-0.0, 4.07, 10.37], [-2.03, 2.03, 10.5], [-2.03, 2.03, 12.39], [2.03, 4.06, 12.39], [0.0, 6.1, 12.39], [-2.03, 2.03, 14.29], [0.0, 4.06, 14.3], [0.0, 4.06, 16.2], [0.0, 6.1, 16.2], [2.03, 4.06, 16.2], [0.0, 4.06, 18.1], [-2.03, 2.03, 18.1], [-2.03, 2.03, 20.0], [2.03, 4.06, 20.0], [0.0, 6.1, 20.0], [-2.0, 2.04, 21.89], [-0.0, 4.06, 21.74], [-0.14, 4.02, 23.62], [-0.29, 6.0, 23.97], [1.82, 4.47, 23.83], [-0.05, 3.71, 25.52], [1.41, 3.81, 38.05], [1.22, 1.97, 37.86], [-3.0, 6.19, 37.83], [0.3, 4.92, 36.91], [1.4, 1.79, 36.05], [-2.81, 6.0, 35.99], [-0.92, 6.14, 35.87], [0.22, 2.97, 34.95], [-2.7, 5.89, 34.08], [-0.82, 6.04, 33.98], [-0.95, 4.14, 33.86], [2.23, 3.0, 32.98], [-0.69, 5.92, 32.09], [-0.83, 4.03, 31.98], [1.06, 4.17, 31.86], [-1.88, 7.09, 31.01], [-0.72, 3.93, 30.1], [1.18, 4.07, 29.97], [1.03, 2.19, 29.86], [-1.97, 5.12, 29.05], [1.31, 3.97, 28.08], [1.21, 2.04, 28.05], [-9.15, 10.36, 27.86], [0.0, 5.32, 27.23], [-0.62, 1.77, 38.05], [3.25, 4.01, 37.86], [-5.03, 4.16, 37.83], [-1.73, 2.89, 36.91], [3.43, 3.82, 36.05], [-4.84, 3.97, 35.99], [-2.95, 4.11, 35.87], [2.26, 5.0, 34.95], [-4.73, 3.85, 34.08], [-2.85, 4.0, 33.98], [1.08, 6.18, 33.86], [0.19, 0.96, 32.98], [-2.73, 3.89, 32.09], [1.2, 6.06, 31.98], [-0.97, 2.14, 31.86], [-3.91, 5.06, 31.01], [1.32, 5.96, 30.1], [-0.86, 2.04, 29.97], [3.07, 4.21, 29.83], [-3.99, 3.11, 29.09], [-0.73, 1.95, 28.09], [3.24, 4.09, 27.99], [-11.17, 8.34, 27.91], [-2.09, 3.08, 27.1], [-4.68, 7.87, 38.05], [-4.88, 6.04, 37.86], [-9.1, 10.25, 37.83], [-5.8, 8.98, 36.91], [-4.7, 5.85, 36.05], [-8.91, 10.06, 35.99], [-7.01, 10.2, 35.87], [-5.87, 7.03, 34.95], [-8.8, 9.95, 34.08], [-6.91, 10.1, 33.98], [-7.05, 8.21, 33.86], [-3.87, 7.06, 32.98], [-6.81, 9.99, 32.08], [-6.95, 8.1, 31.98], [-5.06, 8.24, 31.88], [-7.96, 11.16, 30.95], [-6.85, 7.98, 30.09], [-4.95, 8.12, 30.0], [-5.1, 6.23, 29.92], [-8.01, 9.21, 28.97], [-4.83, 7.97, 28.15], [-4.93, 6.04, 28.09], [-3.11, 6.22, 27.91], [-5.99, 8.96, 26.9], [-6.72, 5.84, 38.05], [-2.85, 8.07, 37.86], [-11.13, 8.22, 37.83], [-7.83, 6.95, 36.91], [-2.66, 7.89, 36.05], [-10.94, 8.03, 35.99], [-9.05, 8.17, 35.87], [-3.84, 9.06, 34.95], [-10.83, 7.92, 34.08], [-8.94, 8.07, 33.98], [-5.02, 10.24, 33.86], [-5.9, 5.03, 32.98], [-8.84, 7.96, 32.09], [-4.92, 10.13, 31.98], [-7.09, 6.2, 31.88], [-9.99, 9.14, 30.97], [-4.81, 10.01, 30.1], [-6.98, 6.07, 30.01], [-3.05, 8.24, 29.89], [-10.06, 7.15, 29.0], [-6.85, 5.93, 28.16], [-2.93, 8.1, 28.01], [-5.12, 4.22, 27.96], [-8.05, 7.08, 27.14]], "largest_force_eV_per_A": 0.067}, "notes_on_the_results": {"warnings": ["The Fermi level has reached r²SCAN's own conduction band, whose carriers hold it back, so the barriers are less sure. The edges are read just behind the relaxed atoms.", "The joined cell has rearranged, moving an atom of F in SnF₄ by 1.9 Å, and another search could end elsewhere.", "The crystals have begun to react or mix, and the values include that. These atoms have lost at least half of their shortest bonds to their own crystal, and are bonded to the other: 1 F of SnF₄ (from Sn to Pd) and 1 F of SnF₄ (from Sn to Co)."]}, "run_times": ["structure search with the learned potential PET-MAD and D3 (221 atoms): 778 s on 16 vCPUs (Intel Xeon).", "r²SCAN+rVV10 potentials and edges of a bulk crystal in our DFT code (5 atoms): 5 s on 16 vCPUs (AMD EPYC).", "HSE06 band edges of a bulk crystal in our DFT code (5 atoms): 6 s on 16 vCPUs (AMD EPYC).", "r²SCAN+rVV10 relaxation of a slab in our DFT code, 6 runs (96 to 221 atoms): 116 to 3,645 s each on 16 vCPUs (AMD EPYC, Intel Xeon).", "r²SCAN+rVV10 single point of a slab in our DFT code, 5 runs (96 to 221 atoms): 113 to 905 s each on 16 vCPUs (Intel Xeon)."]}